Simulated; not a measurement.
{"subject": "Diffusion of N as an interstitial along the (112)[1-10] symmetric tilt boundary of CuAl2 (θ phase)", "series": ["Interstitials diffusing along the (112)[1-10] symmetric tilt boundary of CuAl2 (θ phase), in which the moving element changes", "Diffusion of N as an interstitial along grain boundaries of CuAl2 (θ phase), in which the boundary changes"], "method": "Plane-wave PAW r²SCAN, at a cutoff of 510 eV, with no spin–orbit coupling, zero-point energy, tunnelling or entropy. The periodic cell has 138 sites and one defect, 9.8 Å from its images. Its size is fixed, as are the atoms at its second boundary, 12.1 Å away. The perfect crystal's cell has 96 sites, and meshes that are about as dense. A learned potential proposed the defect's forms and the hops between them, some of several atoms at once, within about 4.5 Å of the boundary. An optimiser of ours then relaxed on r²SCAN's forces the forms that might be lowest, and the forms and saddles of the lowest routes, aiming at 0.03 eV/Å, on 6 k-points and with a Gaussian smearing of 0.25 eV. Those runs had no spin. Hops in which atoms pass from site to site in a ring round the cell, or that take an antisite about half its width from the rest of the defect, were left out. Each relaxed hop was traced from end to end, in steps that move no atom by more than about 1 Å, so a short one may have no points but its ends and its top. No frequencies were calculated. Each energy is a single point on 31 k-points, with a search for lower electronic states, extrapolated from a smearing of 0.15 eV. There the program solves a few k-points and interpolates to the rest, and the search's trials take a coarser mesh. The other methods are such single points on r²SCAN's deciding structures, on 31 k-points, scaled to their own volume of CuAl2: PBEsol (480 eV, lengths × 1.0011) and RPBE (480 eV, lengths × 1.0199). Lengths, charges and moments are r²SCAN's. A route is a chain of hops that carries N on without end, at least partly along the named direction, and its migration barrier is its highest point over that defect's lowest form. Each migration barrier counts from the lowest state in its own cell, so where the boundary binds the mover it can have a higher one than the crystal and still carry more.", "known_errors": "In random cases without a gap, a second search, twice as hard and on another potential, changed the easiest direction's value by 0.03 eV on average (2% of the mean value), and by over 0.1 eV in 4 of 32, and the other direction's by 0.02 eV on average (1% of the mean value), and by over 0.1 eV in 3 of 32. In tests, mostly of metals' grain boundaries, a new search in a cell of about twice the area changed the easiest direction's value by 0.15 eV on average (8% of the mean value), and by over 0.1 eV in 7 of 12, and the other direction's by 0.13 eV on average (6% of the mean value), and by over 0.1 eV in 3 of 11. One ordered boundary or interface at 0 K isn't a real one, which is more disordered and has many routes.", "lab_check": "Too few measurements could be compared to pass or fail our migration barriers in conducting compounds. The mean error of r²SCAN was 1.56 eV for 3 loosely measured activation energies of guests in films of TiN (205% of their size, with all of ours too high). Such measurements disagree widely, and a film may have open gaps between its grains.", "clean_boundary": {"method": "r²SCAN", "crystal": "θ phase", "disorientation_deg": 59.03, "energy_J_m2": 0.232, "excess_volume_A": 0.06, "roomiest_hole_radius_A": 2.33, "roomiest_hole_radius_in_the_bulk_A": 1.85, "repeat_in_coincidence_cells": 2, "found_by": "A search of 14,672 trials on interatomic potentials, ranked by the learned PET-MAD, varied the grains' slide, the boundary's number of atoms and its repeat, at the crystal's composition. r²SCAN relaxed the lowest candidates, and this is the lowest of those that ended soundly, or the simplest that ties with it."}, "doubts": ["Some of these results are doubtful; see the notes after them."], "in_the_perfect_crystal": [{"defect": "N as an interstitial", "searched": {"PET-MAD": {"starts": 27, "forms": 2, "paths": 62}, "r²SCAN": {"forms": 1, "paths": 1, "further_tops_looked_at": 2}}, "forms": [{"form": "A", "N": {"neighbours_A": {"Al": [1.89, 1.89, 1.89, 1.89]}, "next_atom_beyond_those_A": 3.09, "Voronoi_volume_A3": 10.2}, "over_the_lowest_form_eV": {"r²SCAN": 0.0}}], "main_hops": [{"hop": 1, "between_forms": ["A", "A"], "atoms_that_move_A": [["N", 2.4]], "N_at_the_top": {"neighbours_A": {"Al": [1.88, 1.88, 1.92]}, "next_atom_beyond_those_A": 2.34, "Voronoi_volume_A3": 9.9, "Bader_charge_e": -2.47}, "top_over_its_two_ends_eV": {"r²SCAN": [1.77, 1.77]}, "top_over_the_lowest_form_eV": {"r²SCAN": 1.77}}], "lowest_route_in_any_direction": {"hops_in_a_repeat": 2, "repeat_A": 4.8, "highest_hop": 1, "migration_barrier_eV": {"r²SCAN": 1.77, "PBEsol": 1.55, "RPBE": 1.49}}}], "at_the_boundary": [{"defect": "N as an interstitial", "searched": {"PET-MAD": {"starts": 224, "forms": 113, "paths": 579}, "r²SCAN": {"forms": 33, "paths": 28, "further_tops_looked_at": 49}}, "forms": [{"form": "A", "N": {"height_A": 0.94, "neighbours_A": {"Al": [1.84, 1.86, 1.89, 1.91]}, "next_atom_beyond_those_A": 3.18, "Voronoi_volume_A3": 10.7}, "atoms_between_sites": ["Al", "Cu", "N"], "host_atoms_well_off_their_sites": 2, "over_the_lowest_form_eV": {"r²SCAN": 0.0}}, {"form": "B", "N": {"height_A": 2.82, "neighbours_A": {"Al": [1.85, 1.86, 1.9, 1.9]}, "next_atom_beyond_those_A": 3.08, "Voronoi_volume_A3": 10.0}, "over_the_lowest_form_eV": {"r²SCAN": 0.39}}, {"form": "C", "N": {"height_A": 1.11, "neighbours_A": {"Al": [1.83, 1.83, 1.85], "Cu": [2.01]}, "next_atom_beyond_those_A": 3.02, "Voronoi_volume_A3": 10.5}, "over_the_lowest_form_eV": {"r²SCAN": 0.79}}, {"form": "D", "N": {"height_A": 0.41, "neighbours_A": {"Al": [1.91, 1.92, 1.94, 1.94], "Cu": [2.23]}, "next_atom_beyond_those_A": 2.68, "Voronoi_volume_A3": 9.4}, "over_the_lowest_form_eV": {"r²SCAN": 1.0}}, {"form": "E", "N": {"height_A": 1.53, "neighbours_A": {"Al": [1.82, 1.83, 1.85], "Cu": [2.02]}, "next_atom_beyond_those_A": 2.6, "Voronoi_volume_A3": 9.8}, "over_the_lowest_form_eV": {"r²SCAN": 1.27}}, {"form": "F", "N": {"height_A": 0.71, "neighbours_A": {"Al": [1.86, 1.86, 1.87], "Cu": [2.04, 2.14]}, "next_atom_beyond_those_A": 3.23, "Voronoi_volume_A3": 9.3}, "over_the_lowest_form_eV": {"r²SCAN": 1.37}}, {"form": "G", "N": {"height_A": 0.16, "neighbours_A": {"Al": [1.86, 1.86, 1.87], "Cu": [2.15, 2.16]}, "next_atom_beyond_those_A": 3.2, "Voronoi_volume_A3": 9.7}, "over_the_lowest_form_eV": {"r²SCAN": 1.45}}], "main_hops": [{"hop": 1, "between_forms": ["D", "G"], "atoms_that_move_A": [["N", 1.58]], "N_at_the_top": {"height_A": 0.08, "neighbours_A": {"Al": [1.87, 1.9, 2.07, 2.26], "Cu": [2.08]}, "next_atom_beyond_those_A": 2.74, "Voronoi_volume_A3": 9.9}, "top_over_its_two_ends_eV": {"r²SCAN": [0.76, 0.3]}, "top_over_the_lowest_form_eV": {"r²SCAN": 1.76}}, {"hop": 2, "between_forms": ["G", "E"], "atoms_that_move_A": [["N", 1.69]], "N_at_the_top": {"height_A": 0.78, "neighbours_A": {"Al": [1.84, 1.85, 1.97], "Cu": [1.97]}, "next_atom_beyond_those_A": 2.41, "Voronoi_volume_A3": 9.5}, "top_over_its_two_ends_eV": {"r²SCAN": [0.36, 0.54]}, "top_over_the_lowest_form_eV": {"r²SCAN": 1.81}}, {"hop": 3, "between_forms": ["B", "F"], "atoms_that_move_A": [["N", 2.68]], "N_at_the_top": {"height_A": 1.2, "neighbours_A": {"Al": [1.84, 1.92, 2.01], "Cu": [2.12]}, "next_atom_beyond_those_A": 2.36, "Voronoi_volume_A3": 9.5}, "top_over_its_two_ends_eV": {"r²SCAN": [1.52, 0.54]}, "top_over_the_lowest_form_eV": {"r²SCAN": 1.91}}, {"hop": 4, "between_forms": ["C", "F"], "atoms_that_move_A": [["N", 2.05]], "N_at_the_top": {"height_A": 0.09, "neighbours_A": {"Al": [1.87, 1.91, 1.94, 2.24], "Cu": [2.04]}, "next_atom_beyond_those_A": 2.69, "Voronoi_volume_A3": 9.5}, "top_over_its_two_ends_eV": {"r²SCAN": [1.13, 0.55]}, "top_over_the_lowest_form_eV": {"r²SCAN": 1.93}}], "lowest_route_along_[1-10]": {"hops_in_a_repeat": 14, "repeat_A": {"[1-10]": 8.49, "[11-1]": 4.88}, "highest_hop": 4, "migration_barrier_eV": {"r²SCAN": 1.93, "PBEsol": 1.72, "RPBE": 1.73}}, "lowest_route_along_[11-1]": {"hops_in_a_repeat": 14, "repeat_A": {"[1-10]": 8.49, "[11-1]": 4.88}, "highest_hop": 4, "migration_barrier_eV": {"r²SCAN": 1.93, "PBEsol": 1.72, "RPBE": 1.73}}}], "result": {"in the perfect crystal": {"migration_barrier_eV": {"r²SCAN": 1.77, "PBEsol": 1.55, "RPBE": 1.49}}, "along [1-10]": {"migration_barrier_eV": {"r²SCAN": 1.93, "PBEsol": 1.72, "RPBE": 1.73}}, "along [11-1]": {"migration_barrier_eV": {"r²SCAN": 1.93, "PBEsol": 1.72, "RPBE": 1.73}}, "segregation_energy_eV_negative_if_bound": {"r²SCAN": -0.07, "PBEsol": -0.13, "RPBE": -0.12}, "easiest_top_over_the_lowest_state_in_the_perfect_crystal_eV": {"r²SCAN": 1.86, "PBEsol": 1.6, "RPBE": 1.6}, "easiest_direction_less_the_perfect_crystal_eV": {"r²SCAN": 0.16, "PBEsol": 0.17, "RPBE": 0.23}, "agreement": "The methods agree on the sign. In r²SCAN, PBEsol and RPBE the migration barrier is higher along the boundary. They span 0.07 eV, or 30% of the largest.", "with_the_segregation_energy_counted": {"about": "That difference plus the segregation energy is the change in the activation energy of the flux that this defect carries, while it's dilute and in equilibrium with the perfect crystal. A strongly bound one soon fills its sites, and then gains less. Another defect may carry more.", "easiest_direction_less_the_perfect_crystal_eV": {"r²SCAN": 0.09, "PBEsol": 0.04, "RPBE": 0.11}, "agreement": "In r²SCAN and RPBE that flux has a higher activation energy along the boundary. In PBEsol the difference is within 0.05 eV of zero. They span 0.07 eV, or 64% of the largest."}, "log10_rates": {"about": "The common logarithm of (kT/h) exp(−E/kT), per second, with that migration barrier as E. The prefactor is assumed, and entropies and correlation are left out, so it may be off by a few powers of ten. It's for a defect that is already there.", "at_100_C": {"easiest direction": {"r²SCAN": -13.2, "PBEsol": -10.3, "RPBE": -10.5, "spread": 2.9}, "perfect crystal": {"r²SCAN": -11.0, "PBEsol": -8.0, "RPBE": -7.2, "spread": 3.8}}, "at_400_C": {"easiest direction": {"r²SCAN": -1.3, "PBEsol": 0.3, "RPBE": 0.2, "spread": 1.6}, "perfect crystal": {"r²SCAN": -0.1, "PBEsol": 1.5, "RPBE": 2.0, "spread": 2.1}}}}, "structures": {"of": "N as an interstitial, at the boundary, relaxed in r²SCAN", "cell_A": [[8.4873, 4.8752, 0.0], [0.0, 9.7504, 0.0], [0.0, 0.0, 24.1337]], "boundary_at_z_A": 12.07, "symbols": "Cu Cu Al Al Al Al Cu Cu Cu Cu Al Al Al Al Al Cu Cu Cu Cu Al Al Al Al Al Al Cu Al Al Al Al Cu Al Al Cu Cu Al Al Cu Al Al Al Al Cu Al Cu Al Al Al Cu Cu Al Al Al Al Al Al Cu Cu Al Cu Al Cu Al Al Al Al Al Al Al Al Cu Cu Cu Cu Al Al Al Al Al Al Cu Cu Cu Al Al Al Al Cu Cu Cu Cu Al Al Al Al Al Al Al Al Cu Al Al Cu Cu Al Al Cu Al Al Al Al Cu Al Cu Al Al Al Cu Cu Al Al Al Al Al Al Cu Cu Al Cu Al Cu Al Al Al Al Al Al Al N", "lowest_form_A": [[2.21, 10.49, 0.03], [5.4, 8.66, 0.21], [5.26, 6.21, 0.24], [5.37, 11.35, 0.3], [1.02, 3.48, 0.87], [1.04, 8.43, 1.06], [7.33, 7.24, 1.54], [7.44, 12.09, 1.56], [3.24, 7.19, 1.64], [3.24, 2.31, 1.65], [6.68, 4.68, 1.79], [3.84, 9.62, 1.83], [6.82, 9.65, 1.85], [3.94, 4.65, 1.85], [4.6, 9.84, 22.17], [5.28, 12.27, 22.18], [5.28, 7.36, 22.19], [1.08, 7.25, 22.24], [1.07, 2.35, 22.29], [7.44, 8.48, 22.81], [7.35, 13.24, 23.09], [3.24, 3.05, 23.46], [3.14, 7.98, 23.46], [8.26, 5.86, 23.91], [8.46, 10.73, 23.94], [2.49, 5.52, 24.07], [1.13, 5.88, 2.39], [1.09, 1.11, 2.41], [5.35, 12.13, 3.07], [5.32, 7.3, 3.08], [7.45, 6.05, 3.73], [8.26, 13.34, 3.76], [8.25, 8.43, 3.79], [7.5, 10.93, 3.79], [3.23, 6.02, 3.81], [2.42, 3.54, 3.83], [2.44, 8.42, 3.83], [3.22, 10.9, 3.83], [5.35, 4.74, 4.45], [5.36, 9.62, 4.47], [1.09, 1.24, 5.21], [1.12, 6.1, 5.22], [7.48, 4.85, 5.82], [6.72, 7.29, 5.86], [7.48, 9.72, 5.87], [6.71, 12.16, 5.85], [4.0, 7.27, 5.89], [4.0, 2.4, 5.9], [3.23, 9.72, 5.9], [3.22, 4.83, 5.9], [1.11, 8.46, 6.51], [1.1, 3.56, 6.53], [5.35, 4.92, 7.27], [5.36, 9.8, 7.3], [8.26, 11.0, 7.94], [8.24, 6.12, 7.94], [7.48, 13.42, 7.91], [7.48, 8.51, 7.96], [2.46, 10.97, 8.01], [3.22, 8.53, 7.97], [2.44, 6.09, 7.97], [3.24, 3.64, 7.99], [5.35, 7.28, 8.54], [5.36, 12.14, 8.61], [1.08, 8.61, 9.33], [1.12, 3.78, 9.3], [6.76, 9.83, 9.89], [6.6, 4.94, 9.86], [3.99, 9.74, 10.04], [3.91, 4.89, 10.07], [3.25, 2.45, 10.14], [3.17, 7.3, 10.06], [7.47, 7.34, 10.22], [7.45, 12.24, 10.07], [1.1, 6.26, 10.92], [1.13, 1.23, 10.69], [5.44, 11.7, 11.39], [5.26, 6.99, 11.24], [-0.13, 8.7, 11.88], [0.31, 3.91, 11.82], [6.38, 9.0, 12.16], [3.14, 1.15, 12.3], [3.32, 6.05, 12.46], [2.88, 8.44, 12.18], [3.26, 3.56, 12.38], [7.46, 10.99, 13.17], [7.56, 6.54, 12.73], [1.1, 7.37, 13.58], [1.2, 2.53, 13.65], [5.25, 7.37, 13.68], [5.18, 12.17, 13.73], [1.78, 9.9, 14.06], [5.36, 4.9, 13.41], [1.72, 5.0, 13.98], [4.64, 9.78, 13.88], [7.4, 8.58, 14.54], [7.45, 13.42, 14.53], [3.17, 2.42, 15.25], [3.16, 7.3, 15.09], [1.01, 8.53, 15.87], [0.2, 1.31, 15.93], [0.21, 6.15, 15.89], [1.03, 3.68, 15.89], [5.24, 8.55, 15.91], [6.02, 11.04, 15.88], [5.99, 6.17, 15.88], [5.26, 3.74, 15.8], [3.13, 9.82, 16.57], [3.15, 5.01, 16.55], [7.36, 13.39, 17.3], [7.37, 8.51, 17.32], [1.02, 9.75, 17.96], [1.78, 7.32, 17.95], [1.01, 4.89, 17.95], [1.79, 2.44, 17.96], [4.5, 7.34, 17.98], [4.51, 12.24, 17.94], [5.25, 4.9, 17.96], [5.25, 9.79, 17.98], [7.38, 6.15, 18.6], [7.38, 11.04, 18.6], [3.13, 9.72, 19.38], [3.14, 4.85, 19.38], [0.2, 3.6, 20.0], [0.22, 8.48, 20.02], [1.0, 1.23, 20.03], [1.0, 6.1, 20.03], [6.04, 3.66, 20.05], [5.27, 6.13, 20.06], [6.02, 8.55, 20.07], [5.25, 11.0, 20.07], [3.13, 7.37, 20.69], [3.13, 2.49, 20.69], [7.38, 5.94, 21.38], [7.39, 10.93, 21.4], [1.72, 4.74, 21.92], [1.75, 9.65, 21.93], [4.55, 4.92, 22.08], [7.21, 4.76, 13.01]], "top_of_the_easiest_route_A": [[2.21, 10.49, 0.03], [5.4, 8.66, 0.21], [5.26, 6.21, 0.24], [5.37, 11.35, 0.3], [1.02, 3.48, 0.87], [1.04, 8.43, 1.06], [7.33, 7.24, 1.54], [7.44, 12.09, 1.56], [3.24, 7.19, 1.64], [3.24, 2.31, 1.65], [6.68, 4.68, 1.79], [3.84, 9.62, 1.83], [6.82, 9.65, 1.85], [3.94, 4.65, 1.85], [4.6, 9.84, 22.17], [5.28, 12.27, 22.18], [5.28, 7.36, 22.19], [1.08, 7.25, 22.24], [1.07, 2.35, 22.29], [7.44, 8.48, 22.81], [7.35, 13.24, 23.09], [3.24, 3.05, 23.46], [3.14, 7.98, 23.46], [8.26, 5.86, 23.91], [8.46, 10.73, 23.94], [2.49, 5.52, 24.07], [1.12, 5.88, 2.39], [1.08, 1.11, 2.4], [5.34, 12.13, 3.07], [5.32, 7.3, 3.09], [7.44, 6.04, 3.74], [8.24, 13.33, 3.76], [8.24, 8.43, 3.79], [7.48, 10.92, 3.8], [3.21, 6.01, 3.81], [2.41, 3.53, 3.81], [2.42, 8.4, 3.81], [3.2, 10.89, 3.82], [5.34, 4.73, 4.45], [5.34, 9.62, 4.47], [1.08, 1.22, 5.21], [1.09, 6.08, 5.23], [7.46, 4.85, 5.84], [6.7, 7.28, 5.88], [7.45, 9.71, 5.88], [6.68, 12.16, 5.85], [3.99, 7.24, 5.88], [3.99, 2.37, 5.87], [3.21, 9.68, 5.88], [3.21, 4.8, 5.88], [1.08, 8.44, 6.48], [1.06, 3.56, 6.49], [5.33, 4.92, 7.29], [5.32, 9.75, 7.32], [8.19, 10.98, 7.96], [8.24, 6.14, 7.95], [7.46, 13.4, 7.9], [7.43, 8.53, 7.99], [2.43, 10.94, 7.94], [3.2, 8.46, 7.94], [2.41, 6.06, 7.95], [3.21, 3.6, 7.95], [5.35, 7.26, 8.67], [5.36, 12.1, 8.58], [1.1, 8.64, 9.25], [1.1, 3.67, 9.22], [6.67, 9.85, 10.12], [6.69, 4.94, 9.85], [3.86, 9.72, 9.98], [3.88, 4.78, 10.02], [3.22, 2.38, 10.09], [3.21, 7.26, 10.1], [7.46, 7.33, 10.19], [7.47, 12.3, 10.1], [1.01, 6.12, 10.55], [1.16, 1.25, 10.76], [5.31, 11.95, 11.3], [5.3, 6.58, 11.44], [0.27, 8.71, 11.83], [0.5, 3.82, 11.79], [6.63, 8.51, 12.22], [6.37, 4.27, 12.19], [2.96, 5.84, 12.17], [3.18, 8.29, 12.33], [3.13, 3.24, 12.41], [7.57, 11.03, 12.99], [7.59, 6.27, 12.96], [1.18, 7.38, 13.66], [1.16, 2.5, 13.75], [5.23, 7.39, 13.8], [5.26, 12.46, 13.77], [1.93, 9.95, 13.89], [4.56, 5.06, 13.94], [1.73, 4.97, 14.03], [4.79, 9.95, 13.63], [7.48, 8.62, 14.58], [7.44, 13.53, 14.46], [3.23, 2.46, 15.19], [3.19, 7.33, 15.23], [1.06, 8.59, 15.82], [0.25, 1.28, 15.84], [0.23, 6.2, 15.89], [1.05, 3.67, 15.94], [5.29, 8.66, 15.86], [6.04, 11.1, 15.84], [6.07, 6.23, 15.92], [5.31, 3.76, 15.94], [3.17, 9.88, 16.55], [3.16, 5.0, 16.58], [7.42, 13.41, 17.29], [7.39, 8.54, 17.34], [1.04, 9.78, 17.93], [1.8, 7.35, 17.95], [1.03, 4.91, 17.97], [1.81, 2.45, 17.97], [4.52, 7.4, 17.97], [4.52, 12.26, 17.97], [5.27, 4.95, 17.99], [5.28, 9.83, 17.97], [7.4, 6.18, 18.6], [7.4, 11.07, 18.6], [3.15, 9.73, 19.36], [3.15, 4.85, 19.4], [0.21, 3.61, 20.01], [0.23, 8.5, 20.0], [1.01, 1.23, 20.02], [1.02, 6.11, 20.03], [6.06, 3.68, 20.07], [5.27, 6.15, 20.06], [6.04, 8.57, 20.07], [5.27, 11.02, 20.07], [3.14, 7.39, 20.69], [3.13, 2.5, 20.7], [7.39, 5.94, 21.38], [7.4, 10.93, 21.41], [1.72, 4.75, 21.92], [1.76, 9.65, 21.93], [4.55, 4.93, 22.08], [5.96, 10.43, 12.16]]}, "notes_on_the_results": {"doubts": ["For N as an interstitial, at the boundary: its lowest form also has Al and Cu of the clean cell over 0.7 Å from any site, as when the guest pushes an atom aside or takes its place. Its routes don't pass that form, so its barriers assume equilibrium between the forms, and leaving it may take more."]}, "run_times": ["search for forms and paths on the learned potential PET-MAD, 2 runs (139 atoms): 964 to 6,507 s each on 16 vCPUs (AMD EPYC, Intel Xeon).", "r²SCAN relaxations of forms, paths and saddles in the DFT code, 93 runs (97 to 139 atoms): 174 to 6,418 s each on 8 vCPUs (AMD EPYC, AMD EPYC 9755, Intel Xeon).", "search for forms and paths on the learned potential PET-MAD, 21 runs (97 to 139 atoms): 3 to 2,642 s each on 8 vCPUs (AMD EPYC, Intel Xeon).", "r²SCAN single point, with a search for lower electronic states, in the DFT code, 12 runs (138 to 139 atoms): 30 to 41 s each on one H100.", "PBEsol stresses of the perfect crystal, for its lattice, in the DFT code (6 atoms): 51 s on 16 vCPUs (AMD EPYC).", "PBEsol single point, with a search for lower electronic states, in the DFT code, 4 runs (138 to 139 atoms): 17 to 20 s each on one H100.", "RPBE stresses of the perfect crystal, for its lattice, in the DFT code (6 atoms): 49 s on 16 vCPUs (AMD EPYC).", "RPBE single point, with a search for lower electronic states, in the DFT code, 4 runs (138 to 139 atoms): 17 to 18 s each on one H100.", "r²SCAN single point, with a search for lower electronic states, in the DFT code, 3 runs (96 to 97 atoms): 465 to 749 s each on 8 vCPUs (AMD EPYC, AMD EPYC 9755, Intel Xeon).", "PBEsol single point, with a search for lower electronic states, in the DFT code, 3 runs (96 to 97 atoms): 169 to 261 s each on 8 vCPUs (AMD EPYC).", "RPBE single point, with a search for lower electronic states, in the DFT code, 3 runs (96 to 97 atoms): 230 to 461 s each on 8 vCPUs (AMD EPYC, Intel Xeon)."]}